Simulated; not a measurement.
{"formula": "AgHgAt2", "space_group": "P-1", "property": "relaxed structure and formation energy", "method": {"name": "r²SCAN+rVV10", "program": "our DFT code", "known_error": "On layered crystals in our tests, it missed measured formation enthalpies by 0.08 eV per atom and volumes by 1.9% on average."}, "notes": ["A learned potential took the relaxation's first steps, and DFT finished it. No distortion of lower symmetry was looked for, except any that an order of spins or orbitals brings, so the crystal may be unstable against one.", "The values with spin–orbit coupling rest on a further run, with no atom moved. All the others leave it out. In our tests on six compounds, our DFT code and VASP differed by 0.01 eV per atom on average in the coupling's effect on the formation energy.", "The hull is built from a list of measured and predicted phases of these elements, in the same method. Most of those were relaxed by a learned potential and then loosely by DFT, which in a few left the potential's cell as it was.", "A label such as At1 counts that element's sites, in the structure's order.", "Our list of phases has no other structure of this formula, so none was compared.", "Nearly all the compounds of At from which the hull is built are copies of like elements' compounds, so a missing competing phase is likelier than usual.", "Spin–orbit coupling, left out unless a result names it, is strong in At. In our r²SCAN tests it raised four astatides' formation energies by 0.2 eV per At atom, lowered KAtF₄'s by as much, and narrowed the astatides' gaps by up to 0.9 eV.", "Astatine has no stable isotope, so this crystal is radioactive.", "The gap in r²SCAN+rVV10 is typically 20 to 30% too narrow, by our tests.", "With spin–orbit coupling a gap in r²SCAN+rVV10 is usually too narrow, so it needn't be nearer the real one than the gap without."], "structure": {"cell": {"a": 4.587, "b": 7.901, "c": 8.597, "alpha": 89.26, "beta": 74.57, "gamma": 72.55}, "sites": [["Ag", "2i", 0.1824, 0.1144, 0.0183], ["Hg", "2i", 0.3681, 0.8804, 0.5613], ["At", "2i", 0.049, 0.6356, 0.6893], ["At", "2i", 0.2809, 0.7686, 0.1691]], "relaxed_in": "r²SCAN+rVV10", "before_relaxation": {"source": "a guess, made by putting other elements into another crystal's structure, with its cell estimated from like compounds, by learned potentials and a fit to DFT's volumes", "space_group": "P-1", "cell": {"a": 4.605, "b": 8.268, "c": 8.679, "alpha": 88.18, "beta": 76.05, "gamma": 75.34}, "sites": [["Ag", "2i", 0.189, 0.1127, 0.0302], ["Hg", "2i", 0.3766, 0.8797, 0.5595], ["At", "2i", 0.0636, 0.6397, 0.6932], ["At", "2i", 0.2775, 0.7735, 0.1606]]}}, "values": {"formation_energy_eV_per_atom": -0.162, "energy_above_hull_meV_per_atom": 4, "band_gap_eV": 1.41, "gap_is_direct": false, "least_direct_gap_eV": 1.67, "density_g_per_cm3": 8.47, "volume_Å3_per_atom": 35.72, "magnetic_order": "none", "formation_energy_with_spin_orbit_eV_per_atom": -0.105, "band_gap_with_spin_orbit_eV": 0.98, "least_direct_gap_with_spin_orbit_eV": 1.15, "dimensions_of_bonding": 2, "is_polar": false, "nearest_neighbours_Å": {"Hg–Hg": 2.61, "Hg–At": 2.81, "Ag–Ag": 2.87, "Ag–At": 2.93}, "neighbours": {"Ag": "2 Ag at 2.87 and 2.88 Å and 4 At (1 at 2.93, 1 at 2.95 and 2 at 2.97 Å) [AgAt₄, with angles of 100, 102, 107 and 122°]", "Hg": "1 Hg at 2.61 Å and 4 At (1 at 2.81 and 3 at 3.59 to 3.67 Å) [HgAt₄, with angles of 87 to 121°; 2 more At at 4.36 to 4.48 Å]", "At1": "2 Hg at 2.81 and 3.59 Å and 1 Ag at 2.97 Å", "At2": "3 Ag (1 at 2.93, 1 at 2.95 and 1 at 2.97 Å) and 2 Hg at 3.65 and 3.67 Å"}, "shortest_distances_of_other_pairs_Å": {"Ag–Hg": 3.81}, "lowest_mixture_of_other_formulas": [{"formula": "AgAt", "space_group": "P6_3mc", "share_of_atoms": 0.5, "formation_energy_eV_per_atom": -0.152, "structure_is_by_analogy": true}, {"formula": "HgAt", "space_group": "I4/mmm", "share_of_atoms": 0.5, "formation_energy_eV_per_atom": -0.181, "structure_is_by_analogy": true}], "energy_above_that_mixture_meV_per_atom": 4}, "notes_on_the_results": {"notes": ["The strongest bonds, judged by their lengths, form layers, and the shortest contact between those is At–At at 3.97 Å.", "The formation energy is relative to fcc Ag, solid Hg and solid At₂ (a calculated form, as the solid has never been made).", "The relaxed crystal is itself among the listed phases, one built by analogy with a form of AgHgI₂.", "No moments survive from a start with parallel spins.", "The band gap is indirect, from a point near k = (0.15, −0.02, 0.02) to the zone-boundary point k = (0.5, 0.5, 0.5). The least direct gap lies at a point near k = (0.02, 0.29, 0.09). Here k is in the reciprocal axes of the conventional cell."]}, "run_times": {"relaxation_and_ground_state": ["The learned potential PET-MAD, first guess at the structure, which DFT may not use (8 atoms): 10 s on 4 vCPUs (Intel Xeon).", "Our DFT code, r²SCAN+rVV10 single point, 2 runs (8 atoms): 37 s (24 k-points) and 66 s (40 k-points, spin-polarised) on 4 vCPUs (Intel Xeon).", "Our DFT code, r²SCAN+rVV10 relaxation, unconverged, 2 runs (8 atoms, 30 steps): 4.3 min (160 k-points) and 5.2 min (40 k-points) on 16 vCPUs.", "Our DFT code, r²SCAN+rVV10 relaxation, 2 runs (8 atoms): 59 s (160 k-points, 2 steps) and 2.0 min (40 k-points, 15 steps) on 16 vCPUs (Intel Xeon).", "Our DFT code, r²SCAN+rVV10 single point with band energies, 2 runs (8 atoms, 40 k-points): 21 s (bands at 82 k-points) and 40 s (bands at 155 k-points) on 16 vCPUs (Intel Xeon).", "Our DFT code, r²SCAN+rVV10 single point with band energies, 3 runs (8 atoms, 40 k-points): from 56 s (bands at 15 k-points) to 65 s (bands at 30 k-points) on 4 vCPUs (Intel Xeon), summing to 3.0 min.", "Our DFT code, r²SCAN+rVV10+SOC single point with band energies, 2 runs (8 atoms, 24 k-points): 1.7 min (bands at 15 k-points) and 28 min (with a search for the band edges over many further k-points) on 16 vCPUs (Intel Xeon).", "Together these used 12 vCPU-hours."]}}